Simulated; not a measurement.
{"formula": "BaTiIr", "space_group": "P4/nmm", "property": "magnetic ground state among collinear orders", "method": {"name": "r²SCAN", "program": "dft", "known_error": "On metals with no moment on V to Ni or in an f shell in our tests, it told rightly whether a magnet has a net moment or is an antiferromagnet in 4 of 7, gave moments to 7 of 18 that have no magnetic order, and made weak magnets' moments several times too large. Its competing phases and elements may have used any of our builds. Put on one zero, their energies agreed within 0.13 meV per atom in nine of ten, but about one magnetic run in fifty ended in another state."}, "notes": ["The values leave out spin–orbit coupling."], "caution": "Some of these results are doubtful; see the notes after them.", "values": {"magnetic_order": "none", "kind_of_order_is_decided_in_this_method": true, "net_moment_μB_per_formula_unit": 0.0}, "structure": {"origin_choice": 2, "cell": {"a": 4.313, "c": 9.689}, "sites": [["Ba", "2c", 0.25, 0.25, 0.3036], ["Ti", "2a", 0.75, 0.25, 0], ["Ir", "2c", 0.25, 0.25, 0.8657]], "relaxed_in": "r²SCAN", "starting_structure": "a guess, made by putting other elements into a known structure and scaling its cell"}, "ground_state": {"method": "r²SCAN", "program": "dft", "energy_above_hull_meV_per_atom": 101}, "notes_on_the_results": {"notes": ["The crystal's relaxation moved far from the starting structure.", "No lower state came from starting with parallel or opposed spins.", "Spin–orbit coupling takes the ground state's density of states at the Fermi level from 0.91 to 1.26 per eV per atom. So large a change may come from a sharp peak, and is then unreliable."]}}